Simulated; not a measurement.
{"formula": "PdSb2F12", "space_group": "P-1", "property": "Seebeck coefficient against doping and temperature", "of": {"carriers": "holes"}, "method": {"name": "Boltzmann equation at a constant relaxation time, on HSE06's bands with spin–orbit coupling, as our own script fitted them to its levels and r²SCAN's", "program": "The DFT code and BoltzTraP2 26.3.1", "known_error": "In our tests on 16 doped crystals with gaps under 1 eV in r²SCAN, it missed 66 measured coefficients by 20 μV/K in the median, and nine in ten by under 70. Our checks add no k-points between the lines that a note describes, so a value can occasionally be off by several times what they show, above all where many bands cross near an edge, as in a supercell."}, "notes": ["Each mass is that of one parabolic band with as many holes and the same conductivity or Seebeck coefficient.", "While one sign of carrier conducts, the coefficient depends on how the relaxation time changes with energy, and not on its length. The second set of values has scattering in proportion to the density of states, which in doped crystals missed measurements by more, nearly always falling short, and sometimes had the wrong sign.", "The highest power factor is sought among the dopings of 10¹⁷ to 10²¹ per cm³ that give the coefficient the carriers' own sign, and leave the Fermi level within 0.5 eV of the gap.", "Doping only moves the Fermi level in the static crystal's bands, which is crude at 10²¹ per cm³. Phonon drag and polarons are left out, and whether the crystal can be so doped or so heated isn't calculated."], "caution": "Some of these results are doubtful; see the notes after them.", "values": {"net_doping_per_cm3": [1e+18, 1e+19, 1e+20, 1e+21], "seebeck_coefficient_microvolt_per_K": {"300 K": [792, 594, 395, 190], "600 K": [797, 599, 400, 194], "900 K": [797, 598, 399, 193]}, "seebeck_coefficient_with_scattering_by_density_of_states_microvolt_per_K": {"300 K": [809, 611, 412, 207], "600 K": [810, 611, 412, 206], "900 K": [806, 607, 408, 202]}, "seebeck_coefficient_by_axis_microvolt_per_K": {"best conducting": {"300 K": [789, 590, 391, 186], "600 K": [794, 596, 396, 190], "900 K": [794, 596, 397, 190]}, "second": {"300 K": [820, 622, 423, 219], "600 K": [817, 618, 419, 213], "900 K": [811, 612, 413, 206]}, "third": {"300 K": [null, null, null, null], "600 K": [null, null, null, null], "900 K": [null, null, null, null]}}, "conductivity_over_relaxation_time_1e18_per_ohm_m_s": {"300 K": [0.0015, 0.015, 0.15, 1.4], "600 K": [0.00098, 0.0098, 0.097, 0.9], "900 K": [0.00071, 0.0071, 0.07, 0.65]}, "conductivity_over_relaxation_time_by_axis_1e18_per_ohm_m_s": {"best conducting": {"300 K": [0.0039, 0.039, 0.39, 3.6], "600 K": [0.0025, 0.025, 0.25, 2.3], "900 K": [0.0018, 0.018, 0.18, 1.6]}, "second": {"300 K": [0.00049, 0.0049, 0.049, 0.49], "600 K": [0.0004, 0.004, 0.039, 0.38], "900 K": [0.00031, 0.0031, 0.031, 0.29]}, "third": {"300 K": [null, null, null, null], "600 K": [null, null, null, null], "900 K": [null, null, null, null]}}, "fermi_level_below_the_valence_band_top_eV": {"300 K": [-0.2, -0.14, -0.08, -0.02], "600 K": [-0.43, -0.31, -0.19, -0.07], "900 K": [-0.66, -0.49, -0.31, -0.12]}, "conductivity_mass_in_electron_masses": {"300 K": [19, 19, 19, 20], "600 K": [29, 29, 29, 31], "900 K": [40, 40, 40, 43]}, "seebeck_mass_in_electron_masses": {"300 K": [10, 10, 10, 8.8], "600 K": [5.3, 5.2, 5.2, 4.5], "900 K": [3.5, 3.5, 3.4, 3.0]}, "highest_power_factor_over_relaxation_time_1e10_W_per_m_K2_s": {"300 K": 5.0, "600 K": 3.4, "900 K": 2.4}, "doping_at_that_power_factor_per_cm3": {"300 K": 9e+20, "600 K": 9e+20, "900 K": 9e+20}, "seebeck_coefficient_at_that_power_factor_microvolt_per_K": {"300 K": 197, "600 K": 201, "900 K": 204}, "gap_of_these_bands_eV": 2.87}, "structure": {"cell": {"a": 5.03, "b": 5.218, "c": 8.489, "alpha": 77.72, "beta": 87.86, "gamma": 70.39}, "sites": [["Pd", "1a", 0, 0, 0], ["Sb", "2i", 0.2307, 0.5333, 0.7255], ["F", "2i", 0.1476, 0.249, 0.2703], ["F", "2i", 0.1584, 0.2784, 0.6251], ["F", "2i", 0.1769, 0.295, 0.9353], ["F", "2i", 0.2924, 0.7576, 0.8764], ["F", "2i", 0.3139, 0.7619, 0.5463], ["F", "2i", 0.3881, 0.6767, 0.2255]], "relaxed_in": "r²SCAN+rVV10", "starting_structure": "a guess, made by putting other elements into another crystal's structure, and relaxing or resizing it with learned potentials"}, "ground_state": {"method": "r²SCAN+rVV10", "program": "dft", "energy_above_hull_meV_per_atom": 49, "magnetic_order": "none"}, "notes_on_the_results": {"notes": ["The holes are so heavy that they may hop rather than move in bands, which the calculation assumes.", "The bands are r²SCAN's, corrected by a fit to HSE06's own levels at 40 k-points. Near the edges the fit misses a point that is left out of it by about 1 meV, on average.", "The bands have a gap of 2.87 eV, against a gap of 0.87 eV in r²SCAN with spin–orbit coupling.", "Within 0.3 eV of their top, the valence bands have maxima at the zone-boundary point k = (0, 0, 0.5) (one valley). Here k is in the reciprocal axes of the conventional cell. Valleys with a barrier of under 15 meV between them count as one. Where two bands cross, the interpolation can make the crossing look like a valley.", "The sums count the calculated bands' states within 1.2 eV of the band edges, with BoltzTraP2's limit on the Fermi function's argument (fd._FD_XMAX) set to 60. For the second set, our script finds the mean squared velocity at each energy in bins of 0.005 meV, on up to eight randomly shifted k-meshes.", "BoltzTraP2 interpolated the bands from 1,572 k-points that symmetry leaves distinct, and misses further points near the edges by about 1 meV. The crystal's lattice planes lie up to 8.3 Å apart, so each k-point near a band edge was put on a line of 16 across the zone, at right angles to those planes. As a check, the sums were repeated with lines of half as many, and with a Fourier series that is smoother from one line to the next, each time with other random shifts. That changes the given tables of Seebeck coefficients and conductivities by 1% or less, with a coefficient's size taken as at least 86 μV/K and at most 500. The values along an axis are null wherever it conducts under 2% as well as the best, since the fit's errors of a few meV can exceed the bands' own dispersion along it.", "The values without an axis are for grains of all orientations side by side. In so low a symmetry the axes are the conductivity's principal ones, which are found anew at each doping and temperature. It can conduct under 5% as well along the third as it does at best, so the coefficient there is of little use.", "The remaining notes are on the crystal's structure and ground state.", "The crystal lies 49 meV per atom above another structure of this formula, one from our own calculations in space group R-3.", "In our tests on compounds of Rh, Ir, Pd, Pt or Au with oxygen or a halogen, so narrow a gap in r²SCAN+rVV10 was typically 45 to 65% narrower than HSE06's, which may itself be too wide."]}, "run_times": {"this_property": ["r²SCAN single point (15 atoms, 48 k-points): 11 s on 4 vCPUs (AMD EPYC).", "r²SCAN single point (15 atoms, 192 k-points): 14 s on 16 vCPUs (AMD EPYC).", "r²SCAN single point with band energies, 2 runs (15 atoms, 120 k-points): 11 s (bands at 82 k-points) and 19 s (bands at 347 k-points) on 16 vCPUs (AMD EPYC).", "r²SCAN+SOC single point with band energies, 5 runs (15 atoms, 90 k-points): from 19 s (bands at 10 k-points) to 43 s (bands at 100 k-points) on 16 vCPUs (AMD EPYC), summing to 2.9 min.", "Gaussian-process model of a hybrid's correction to the bands, 3 runs: 1 s each on 4 vCPUs (Intel Xeon), summing to 3 s.", "HSE06+SOC single point with band energies, 2 runs (15 atoms, 18 k-points, light settings): 95 s (bands at 12 k-points) and 2.2 min (bands at 18 k-points) on 16 vCPUs (AMD EPYC).", "r²SCAN+SOC single point with band energies, 11 runs (15 atoms, 90 k-points): from 57 s to 3.0 min (both of those: bands at 115 k-points) on 16 vCPUs (Intel Xeon), summing to 18 min.", "BoltzTraP2, band interpolation and Boltzmann transport, 3 runs (15 atoms, 4 bands): from 11 s (788 irreducible k-points) to 36 s (1,572 irreducible k-points) on 4 vCPUs (AMD EPYC), summing to 70 s.", "BoltzTraP2, band interpolation and search for valleys (15 atoms, 4 bands, 312 irreducible k-points): 3 s on 4 vCPUs (AMD EPYC).", "Together these used 6.9 vCPU-hours."]}}